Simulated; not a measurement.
{"formula": "RbBS2O8", "space_group": "P4/ncc", "property": "orbital make-up of the electronic states", "method": {"name": "r²SCAN, with Löwdin's projections of the states", "program": "our DFT code", "known_error": "In our tests on 61 crystals, our DFT code and VASP agreed within 0.05 eV on a centre and 1 point on a share nine times in ten, but another choice of orbitals often changes a share by 10 to 60% of itself, and typically moves a centre by 0.1 eV, or by 0.3 for an early metal's d and 0.7 for a metal's p."}, "notes": ["Our DFT code projects the states on free atoms' orbitals, made orthogonal by Löwdin's method, and our own script averages over energy, so counts and shares are approximate.", "A shell's centre is the mean energy of the middle 80% of its filled states, over all its element's atoms, and its marks are the means around their 10% and 90% points. Its count includes its share of the bonds, so a formally empty shell has one too.", "Energies are from the valence-band top, and states are counted down to −12 eV, or −17 for Rb 4p. A shell may have gaps between its marks, so its centre is a mean and needn't be a level. Weight in a distant band can pull a mark far out, and the centre too.", "The shares of the highest filled and the lowest empty state are means over any states that are degenerate with them. Those within 0.3 eV can differ, since a flatter band nearby can outweigh that state.", "These states are calculated without spin–orbit coupling, which would split Rb 4p.", "The remaining notes are on the crystal's structure and ground state.", "The gap in r²SCAN is typically 20 to 30% too narrow, by our tests."], "caution": "Some of these results are doubtful; see the notes after them.", "structure": {"origin_choice": 2, "cell": {"a": 9.292, "c": 7.497}, "sites": [["Rb", "4c", 0.25, 0.25, 0.0663], ["B", "4b", 0.75, 0.25, 0], ["S", "8f", 0.0998, 0.9002, 0.25], ["O", "16g", 0.0393, 0.1263, 0.8248], ["O", "16g", 0.1225, 0.7197, 0.8903]], "relaxed_in": "r²SCAN", "starting_structure": "a guess, made by putting other elements into another crystal's structure, and relaxing or resizing it with learned potentials"}, "values": {"filled_shells": {"Rb 4p": {"electrons_per_atom": 6.0, "centre_eV": -7.41, "lower_mark_eV": -7.8, "upper_mark_eV": -6.4}, "B 2p": {"electrons_per_atom": 1.1, "centre_eV": -7.51, "lower_mark_eV": -10.2, "upper_mark_eV": -2.9}, "S 3p": {"electrons_per_atom": 1.3, "centre_eV": -6.29, "lower_mark_eV": -9.8, "upper_mark_eV": -2.6}, "O 2p": {"electrons_per_atom": 4.8, "centre_eV": -2.84, "lower_mark_eV": -7.8, "upper_mark_eV": -0.4}}, "shares_within_0.3_eV_of_the_valence_band_top_percent": {"O 2p": 98, "S 3p": 1, "the rest": 2}, "shares_within_0.3_eV_of_the_conduction_band_bottom_percent": {"O 2p": 9, "the rest": 91}, "shares_of_the_highest_filled_state_percent": {"O 2p": 97, "S 3p": 1, "the rest": 2}, "shares_of_the_lowest_empty_state_percent": {"O 2p": 7, "the rest": 93}}, "ground_state": {"method": "r²SCAN", "program": "our DFT code", "energy_above_hull_meV_per_atom": 0, "magnetic_order": "none"}, "notes_on_the_results": {"notes": ["What a shell has below the lowest energy that is counted, as in the 2s bands of N, O and F, is left out, so its count can be short. That limit may run through a band here, so the marks and centres of B 2p may depend on it.", "The highest energy at which Rb 4p holds most of the states is −7.05 eV, and the next band begins 0.85 eV above that.", "The rest of the states lies in shells that aren't named, such as most elements' outer s, or in no orbital, as between the atoms. At the conduction-band bottom it is so large that the named shells are a poor description. Most metals' empty p shells aren't projected on, so their neighbours' counts and shares take in part of that weight."]}, "run_times": {"this_property": ["Our DFT code, r²SCAN single point with density of states (48 atoms, 36 k-points, 288-point k-mesh for the density of states): 71 s on 16 vCPUs (Intel Xeon)."]}}